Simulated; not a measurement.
{"subject": "The ideal tensile strength of the Σ5 (210)[001] symmetric tilt boundary of Cu (fcc), with N as an interstitial", "series": ["Tensile strength of the Σ5 (210)[001] symmetric tilt boundary of Cu (fcc) with guests, at 7.0 atoms per nm²", "Tensile strength of grain boundaries of Cu (fcc) with N"], "method": "Plane-wave PAW DFT in VASP 6.6.1 (our patched build, which its runs name), at 0 K, without vibrations or spin–orbit coupling. A periodic bicrystal is stretched along its boundaries' normal, with its width held at the bulk's and no shear strain, and its atoms are relaxed at each step. The strength is the highest normal stress on that path. r²SCAN, PBEsol and RPBE each have a path of their own, on their own lattice and with their own random shaking. The cell is too small for a crack or a dislocation to start locally, so this is an ideal strength, far above a real one. The cell has 30 sites, is 3.6 Å across at its narrowest, and has two equivalent boundaries about 12 Å apart. Their starting form was proposed by a search on potentials, relaxed by DFT in our DFT code, and scaled to VASP's lattice. Strains count from that clean cell's height. Each boundary has one N atom for every 0.14 nm², started at the site that was lowest for it in a wider cell, though another may be lower at this coverage. Whether so much would gather there isn't tested. A large guest's path starts compressed, and that of a small one on a site may start stretched. The clean boundary is pulled in the same cell, which may be wider than its smallest repeat, and so weaker. The steps are of 3% strain, until the stress has fallen by a fifth, or for three steps after its highest. A bicrystal goes on past such a fall while it has slid more than it has opened, and for up to six steps after its highest while its stress is rising again. Two more, of 1.5% and 0.75%, then start from the highest point so far, and from any earlier peak that it fell a fifth from. Each step's start is shaken by 0.02 Å, and relaxed without symmetry, by an optimiser of ours, to 0.008 eV/Å, or until its stress is 30% under the highest. So a stress that is marked as not fully relaxed shows only where we stopped, and might have fallen to nothing. No test for saddles follows, and the highest point usually lies slightly past an instability. The datasets are Cu and N, the cutoff is 520 eV, and the Gaussian smearing is 0.15 eV. The bicrystal's mesh is 9×7×1. Stresses are corrected for the basis's own (Pulay) stress, which was found from the bulk's energies, and is +0.1 GPa in r²SCAN. The k-points that are listed for the lattice's runs are counted before the crystal's symmetry reduced them. The paths have no spin.", "known_errors": "In our tests, other shaking and a finer k-mesh changed 15 strengths of six boundaries by a median 2%, but one by over 10% (Cu with Bi), and moved Cu's stresses before the peak by up to 9% of its strength, and Al's by about 5%. Merely rerunning an Ir boundary that rearranges changed its strength by up to 12%. Doubling the cell's narrow side lowered the strength of Mo's Σ5 (310) by 11%, and made the Σ3 (111) of Mo and W give way sooner too, but didn't change that of NiAl's Σ5 (310). A second code, our DFT code, with the unstretched cell's height and shear relaxed, gave seven r²SCAN strengths from 5% lower to 0.5% higher. ", "lab_check": "This sort passed its lab check, of the sign of a guest's effect in metals, but with no margin. By the median of two or three boundaries, r²SCAN had the right sign for 36 of 37 pairs of guest and metal that mechanical tests find embrittled, and for 4 of 6 that they find strengthened. Three of those six changes are within 2% of zero, and it wrongly has Th weaken Ir by about 30%. Two more pairs had too few values. Most of the measurements are loose, and the strengths' sizes are unchecked.", "doubts": ["Some of these results are doubtful; see the notes after them."], "the_clean_boundary": {"strain_percent_and_stress_GPa": {"r²SCAN": [[0.0, 0.1], [3.0, 5.1], [6.0, 9.4], [9.0, 12.8], [12.0, 15.6], [15.0, 17.8], [18.0, 19.5], [18.75, 12.2, "not fully relaxed"], [19.5, 12.2, "not fully relaxed"], [21.0, 13.0, "not fully relaxed"]], "PBEsol": [[0.0, 0.3], [3.0, 5.4], [6.0, 9.8], [9.0, 13.4], [12.0, 16.2], [15.0, 18.5], [18.0, 20.3], [21.0, 21.4], [21.75, 13.9, "not fully relaxed"], [22.5, 15.0, "not fully relaxed"], [24.0, 14.7, "not fully relaxed"]], "RPBE": [[0.0, -0.1], [3.0, 3.8], [6.0, 7.2], [9.0, 9.7], [12.0, 11.8], [15.0, 13.5], [18.0, 14.9], [18.75, 10.4, "not fully relaxed"], [19.5, 9.7, "not fully relaxed"], [21.0, 10.0, "not fully relaxed"]]}, "strength_GPa": {"r²SCAN": 19.5, "PBEsol": 21.4, "RPBE": 14.9}, "r²SCAN_at_the_highest_stress": {"mean_sideways_stress_GPa": 13.4, "shear_stress_on_the_plane_GPa": 0.0}, "r²SCAN_structures": {"most_stretched_bond": {"atoms": "Cu–Cu", "length_A": {"at_0_percent": 2.66, "at_the_highest_stress": 3.3}, "its_nearer_atom_from_a_boundary_A": 0.0}, "roomiest_hole": {"at_0_percent": {"radius_to_the_nearest_nucleus_A": 2.0, "that_atom's_first_distance_from_a_boundary_A": 2}, "at_the_highest_stress": {"radius_to_the_nearest_nucleus_A": 2.3, "that_atom's_first_distance_from_a_boundary_A": 0}, "at_21_percent_not_fully_relaxed": {"radius_to_the_nearest_nucleus_A": 2.9, "that_atom's_first_distance_from_a_boundary_A": 0}}, "largest_sideways_slip_between_neighbours_A": {"at_the_highest_stress": 0.1, "at_21_percent_not_fully_relaxed": 1.3}}}, "the_boundary_with_N": {"strain_percent_and_stress_GPa": {"r²SCAN": [[0.0, -7.6], [3.0, -0.7], [6.0, 5.0], [9.0, 9.5], [10.5, 11.0], [11.25, 11.7], [12.0, 7.4], [15.0, 10.8], [18.0, 13.5], [21.0, 15.6], [24.0, 16.9], [24.75, 17.1], [25.5, 14.2], [27.0, 11.9, "not fully relaxed"], [30.0, 13.2], [33.0, 14.8], [36.0, 11.2, "not fully relaxed"]], "PBEsol": [[0.0, -7.3], [3.0, -0.2], [6.0, 5.7], [9.0, 9.6], [12.0, 12.4], [15.0, 11.3], [18.0, 14.0], [21.0, 16.0], [24.0, 17.3], [27.0, 15.6], [30.0, 16.8], [33.0, 17.7], [33.75, 15.6], [34.5, 14.6], [36.0, 14.0], [39.0, 15.5], [42.0, 16.0], [45.0, 10.0, "not fully relaxed"]], "RPBE": [[0.0, -5.5], [3.0, -0.2], [6.0, 4.1], [9.0, 6.6], [12.0, 5.7], [15.0, 8.3], [18.0, 10.4], [21.0, 11.8], [24.0, 10.0], [27.0, 11.2], [30.0, 12.1], [30.75, 12.3], [31.5, 8.1, "not fully relaxed"], [33.0, 8.4, "not fully relaxed"], [36.0, 10.3], [39.0, 11.3], [42.0, 11.4], [45.0, 7.2, "not fully relaxed"]]}, "last_stress_before_it_first_gave_way_GPa": {"r²SCAN": 11.7, "PBEsol": 12.4, "RPBE": 6.6}, "strength_GPa": {"r²SCAN": 17.1, "PBEsol": 17.7, "RPBE": 12.3}, "r²SCAN_at_the_highest_stress": {"mean_sideways_stress_GPa": 9.6, "shear_stress_on_the_plane_GPa": 0.0}, "r²SCAN_structures": {"most_stretched_bond": {"atoms": "Cu–N", "length_A": {"at_0_percent": 2.06, "at_the_highest_stress": 4.2}, "its_nearer_atom_from_a_boundary_A": 0.0}, "roomiest_hole": {"at_0_percent": {"radius_to_the_nearest_nucleus_A": 2.1, "that_atom's_first_distance_from_a_boundary_A": 0}, "at_the_highest_stress": {"radius_to_the_nearest_nucleus_A": 2.4, "that_atom's_first_distance_from_a_boundary_A": 0}, "at_36_percent_not_fully_relaxed": {"radius_to_the_nearest_nucleus_A": 2.6, "that_atom's_first_distance_from_a_boundary_A": 2}}, "largest_sideways_slip_between_neighbours_A": {"at_the_highest_stress": 1.6, "at_36_percent_not_fully_relaxed": 3.8}}}, "result": {"strength_GPa": {"r²SCAN": 17.1, "PBEsol": 17.7, "RPBE": 12.3}, "change_from_the_clean_boundary_percent": {"r²SCAN": -12.6, "PBEsol": -17.5, "RPBE": -17.1}, "agreement": "The methods span 30% of the highest strength. In r²SCAN, PBEsol and RPBE it's weaker than the clean boundary. In r²SCAN, PBEsol and RPBE a boundary rearranged before its highest stress, so that comparison is less sure."}, "structure": {"about": "The bicrystal at its highest stress, relaxed in r²SCAN, in Cartesian Å. Its boundaries began near 0.5 and 0.0 of its height.", "cell": [[3.582, 0.0, 0.0], [-1.791, 4.005, 0.0], [0.0, 0.0, 30.854]], "atoms": ["Cu 0.90 -0.82 30.26", "Cu 0.90 2.97 1.64", "Cu 2.69 1.44 3.03", "Cu -0.89 3.83 3.74", "Cu 0.90 2.27 4.64", "Cu 0.90 4.67 5.58", "Cu -0.89 3.09 6.47", "Cu 0.90 1.52 7.35", "Cu 0.90 3.93 8.27", "Cu 2.70 2.35 9.15", "Cu 0.90 0.77 10.04", "Cu 0.91 3.20 10.99", "Cu 2.70 1.62 11.81", "Cu -0.89 4.02 12.73", "Cu 0.91 2.41 13.63", "Cu 0.90 4.83 14.83", "Cu 0.90 1.05 17.06", "Cu -0.89 2.58 18.45", "Cu 2.70 0.19 19.16", "Cu 0.91 1.75 20.07", "Cu 0.90 -0.65 21.01", "Cu 2.70 0.93 21.89", "Cu 0.91 2.51 22.77", "Cu 0.91 0.09 23.69", "Cu -0.89 1.67 24.58", "Cu 0.90 3.25 25.46", "Cu 0.90 0.82 26.41", "Cu -0.89 2.40 27.23", "Cu 2.70 0.00 28.15", "Cu 0.90 1.61 29.05", "N 0.90 1.07 15.08", "N 0.90 2.95 -0.35"]}, "notes_on_the_results": {"doubts": ["In r²SCAN, PBEsol and RPBE, the boundary with N gave way in part before its highest stress, so that is a rearranged structure's, and may depend much on the steps and the shaking."]}, "run_times": ["r²SCAN stresses of the perfect crystal, for its lattice, in VASP (1 atoms): 134 s on 16 vCPUs (AMD EPYC).", "PBEsol stresses of the perfect crystal, for its lattice, in VASP (1 atoms): 50 s on 16 vCPUs (AMD EPYC).", "RPBE stresses of the perfect crystal, for its lattice, in VASP (1 atoms): 94 s on 16 vCPUs (AMD EPYC).", "r²SCAN relaxation in VASP, 27 runs (30 to 32 atoms): 1,151 to 11,628 s each on 32 vCPUs (AMD EPYC, Intel Xeon).", "PBEsol relaxation in VASP, 29 runs (30 to 32 atoms): 492 to 6,520 s each on 32 vCPUs (AMD EPYC, Intel Xeon).", "RPBE relaxation in VASP, 28 runs (30 to 32 atoms): 512 to 5,412 s each on 32 vCPUs (AMD EPYC, Intel Xeon)."]}